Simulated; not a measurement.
{"formula": "Tc3Se4Cl", "space_group": "P-1", "property": "orbital make-up of the electronic states", "method": {"name": "r²SCAN+rVV10, with Löwdin's projections of the states", "program": "our DFT code", "known_error": "In our tests on 61 crystals, our DFT code and VASP agreed within 0.05 eV on a centre and 1 point on a share nine times in ten, but another choice of orbitals often changes a share by 10 to 60% of itself, and typically moves a centre by 0.1 eV, or by 0.3 for an early metal's d and 0.7 for a metal's p."}, "notes": ["Our DFT code projects the states on free atoms' orbitals, made orthogonal by Löwdin's method, and our own script averages over energy, so counts and shares are approximate.", "A shell's centre is the mean energy of the middle 80% of its filled states, over all its element's atoms, and its marks are the means around their 10% and 90% points. Its count includes its share of the bonds, so a formally empty shell has one too.", "Energies are from the valence-band top, and states are counted down to −12 eV, or −17 for Se 4p and Cl 3p. A shell may have gaps between its marks, so its centre is a mean and needn't be a level. Weight in a distant band can pull a mark far out, and the centre too.", "The shares of the highest filled and the lowest empty state are means over any states that are degenerate with them. Those within 0.3 eV can differ, since a flatter band nearby can outweigh that state.", "The rest of the states lies in shells that aren't named, such as most elements' outer s, or in no orbital, as between the atoms. Most metals' empty p shells aren't projected on, so their neighbours' counts and shares take in part of that weight.", "These states are calculated without spin–orbit coupling, which would split Se 4p."], "caution": "The crystal's structure or ground state is in some doubt; see the notes after the results.", "values": {"filled_shells": {"Tc 4d": {"electrons_per_atom": 5.8, "centre_eV": -3.17, "lower_mark_eV": -5.5, "upper_mark_eV": -1.0}, "Se 4p": {"electrons_per_atom": 4.2, "centre_eV": -3.27, "lower_mark_eV": -5.6, "upper_mark_eV": -0.9}, "Cl 3p": {"electrons_per_atom": 5.4, "centre_eV": -2.54, "lower_mark_eV": -4.5, "upper_mark_eV": -0.8}}, "shares_within_0.3_eV_of_the_valence_band_top_percent": {"Se 4p": 55, "Tc 4d": 25, "Cl 3p": 18, "the rest": 2}, "shares_within_0.3_eV_of_the_conduction_band_bottom_percent": {"Tc 4d": 73, "Se 4p": 19, "Cl 3p": 2, "the rest": 5}, "shares_of_the_highest_filled_state_percent": {"Se 4p": 63, "Tc 4d": 18, "Cl 3p": 17, "the rest": 2}, "shares_of_the_lowest_empty_state_percent": {"Tc 4d": 87, "Se 4p": 6, "Cl 3p": 2, "the rest": 6}}, "structure": {"cell": {"a": 6.595, "b": 6.636, "c": 8.755, "alpha": 76.71, "beta": 69.88, "gamma": 86.34}, "sites": [["Tc", "2i", 0.1074, 0.247, 0.4631], ["Tc", "2i", 0.1596, 0.6285, 0.2812], ["Tc", "2i", 0.2237, 0.5382, 0.5701], ["Se", "2i", 0.0444, 0.3394, 0.1893], ["Se", "2i", 0.1678, 0.1747, 0.7368], ["Se", "2i", 0.2814, 0.8987, 0.3928], ["Se", "2i", 0.4747, 0.4104, 0.3124], ["Cl", "2i", 0.3594, 0.7915, 0.0047]], "relaxed_in": "r²SCAN+rVV10", "starting_structure": "a guess, made by putting other elements into another crystal's structure, and relaxing or resizing it with learned potentials"}, "ground_state": {"method": "r²SCAN+rVV10", "program": "our DFT code", "energy_above_hull_meV_per_atom": 0, "magnetic_order": "none"}, "notes_on_the_results": {"notes": ["The remaining notes are on the crystal's structure and ground state.", "At its size, the gap in r²SCAN+rVV10 is typically 20 to 40% too narrow, by our tests, and can be under half the real one."]}, "run_times": {"this_property": ["Our DFT code, r²SCAN+rVV10 single point with density of states (16 atoms, 100 k-points, 567-point k-mesh for the density of states): 2.1 min on 16 vCPUs (Intel Xeon)."]}}